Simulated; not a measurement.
{"series": "Ordered monolayers: R–NH₂ → RNH₂*; bare TiN(100); 4.48 molecules per nm²", "what_changes": "the tail", "about": "These values are gathered from the members' own records, and the series may have further members that aren't given here. A pair of members is compared in the methods that have both. The methods disagree on it if two put it in opposite orders, each by more than any stated margin, and it's otherwise too close to tell if one is within that margin. Signs are counted likewise. A percentage is null where the mean size is within the margin. Agreement between methods doesn't show that they're right.", "quantities": [{"quantity": "the energy of the equation, per molecule, in eV", "methods_and_checks": ["Plane-wave PAW DFT in VASP 6.6.1, at 0 K with no vibrations. rev-vdW-DF2 relaxed the structures, and r²SCAN+rVV10, optB88-vdW and BEEF-vdW are single points on those. These calculations missed our marks against measured monolayers, as their changes of work function are off by 69 to 87%, mostly too negative, and their energies are unchecked. A second, harder search of 55 random layers found a packing over 0.1 eV lower for 3 of them, by up to 0.3 eV (16%). It moved their changes of work function, which depend strongly on the packing, by about 0.14 eV (12%) on average, and by up to 1.6 eV."], "members": [{"member": "R = butyl", "r²SCAN+rVV10": -1.19, "optB88-vdW": -1.25, "BEEF-vdW": -0.67}, {"member": "R = phenyl", "rev-vdW-DF2": -1.02, "r²SCAN+rVV10": -1.16, "optB88-vdW": -1.21, "BEEF-vdW": -0.62}, {"member": "R = octyl", "rev-vdW-DF2": -1.41, "r²SCAN+rVV10": -1.5, "optB88-vdW": -1.71, "BEEF-vdW": -1.02}, {"member": "R = dodecyl", "rev-vdW-DF2": -1.76, "r²SCAN+rVV10": -1.87, "optB88-vdW": -2.21, "BEEF-vdW": -1.32}, {"member": "R = octadecyl", "rev-vdW-DF2": -2.3, "r²SCAN+rVV10": -2.4, "optB88-vdW": -2.96, "BEEF-vdW": -1.74}]}, {"quantity": "the change of work function, in eV"}]}